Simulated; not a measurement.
{"title": "Diffusion of Cu through Ti₂AlN, as an interstitial", "series": ["Cu in conducting nitrides, between the sites", "Guests in Ti₂AlN, between the sites"], "method": "Plane-wave PAW DFT in our DFT code, in a neutral periodic cell of the ideal crystal, of fixed size, at 0 K, with no zero-point energy or spin–orbit coupling. The learned potential PET-OMat-S 1.0 proposed starting structures, and gives none of the values. r²SCAN relaxed them with quicker settings: a 2×2×2 k-mesh, a smearing of 0.2 eV, coarser grids, larger cores for a host's late metals, and plane waves that fade out around 390 eV. r²SCAN's energies are single points at those structures, on a 6×6×5 mesh (interpolated from a coarser one) with that cutoff at 510 eV and a search for lower electronic and magnetic states, and are extrapolated from a smearing of 0.1 eV to none. PBEsol, RPBE and optB86b-vdW gave single points on the coarse mesh, with spin only where r²SCAN has moments and with those structures stretched to each one's own lattice, and take r²SCAN's correction for the mesh. HSE06 did likewise at r²SCAN's lattice, for r²SCAN's lowest form and highest saddle alone, though a hybrid on so coarse a mesh is unreliable in a conductor.", "search": "The potential found 13 forms and tried 41 paths between them. r²SCAN then made 17 relaxations, screened the saddles that could matter by single points, and made 7 climbing-image elastic bands, from bent starts. No saddle's vibrations were calculated. The search lets the guest push out a host atom that stays near, but adds no other defect to the ideal crystal. This is diffusion through the perfect lattice, while in a real film grain boundaries are often much faster.", "definitions": "The migration barrier is the highest saddle of the lowest path found on which the guest can travel without end, over the defect's lowest form. The highest saddle over the guest's own element is the solution energy plus the barrier. The guest comes from face-centred cubic Cu. A relaxation volume is by how much the defect would swell the crystal at a fixed shape (which the bulk modulus also assumes), and directions are on the conventional cell's three axes.", "known_errors": "Interstitials' barriers in compounds haven't been checked against measurements. In tests, a final mesh 1.6 times as dense moved 9 barriers by 0.01 eV on average (0.4% of their size, and 0.03 eV at most), and 21 vacancies' formation energies by 0.03 eV on average (1.4% of their size, and 0.13 eV at most). Cells of twice the size moved 14 barriers by 0.09 eV on average (3.0% of their size, and 0.39 eV at most), and 12 vacancies' formation energies by 0.07 eV on average (2.3% of their size, and 0.29 eV at most). VASP in our DFT code's place moved 7 barriers by 0.01 eV on average (0.3% of their size, and 0.02 eV at most), and 4 vacancies' formation energies by 0.01 eV on average (0.3% of their size, and 0.02 eV at most). The search can miss a lower path or form. Of 53 routes that a test searched again, twice as hard and with other potentials, 4 ended with a saddle or a resting form over 0.1 eV lower, and 2 with one that much higher, by up to 23% of the barrier. ", "host": {"name": "Ti₂AlN", "structure": "layered MAX phase", "space_group": "P6_3/mmc (194)", "r²SCAN lattice constants, Å": [2.977, 2.977, 13.621], "r²SCAN bulk modulus, GPa": 167, "supercell": "128 sites, at least 11.91 Å from their images", "formation energy, eV per atom": {"r²SCAN": -1.3, "PBEsol": -1.29, "RPBE": -1.07, "optB86b-vdW": -1.28}, "r²SCAN mean Bader charges, e": {"Ti": 1.36, "Al": -0.84, "N": -1.88}}, "values": {"migration barrier, eV": {"r²SCAN": 0.62, "PBEsol": 0.61, "RPBE": 0.54, "optB86b-vdW": 0.58, "HSE06": 0.58}, "solution energy, eV": {"r²SCAN": 1.11, "PBEsol": 1.19, "RPBE": 1.18, "optB86b-vdW": 1.15}, "highest saddle over the guest's own element, eV": {"r²SCAN": 1.73, "PBEsol": 1.8, "RPBE": 1.72, "optB86b-vdW": 1.72}, "directions": "That barrier is for travel within the (0 0 1) plane or any equivalent.", "migration barrier in all three dimensions (an upper bound), eV": {"r²SCAN": 6.49, "PBEsol": 6.41, "RPBE": 5.99, "optB86b-vdW": 6.28}, "agreement": "r²SCAN, PBEsol, RPBE and optB86b-vdW put the migration barrier from 0.54 to 0.62 eV, a spread of 13% of r²SCAN's value."}, "rates": {"about": "Each is log₁₀ of a rate in s⁻¹, as ν exp(−E/kT) with that functional's energy. ν is 2.3 THz, the frequency in a sine-shaped well of the limiting hop's r²SCAN height, length and mass. That leaves out the entropy and the number of equivalent hops, which can add two or more decades, and an error of 0.1 eV is 0.75 decades at 400 °C.", "one interstitial's passages over the highest saddle": {"100 °C": {"r²SCAN": 4.0, "PBEsol": 4.2, "RPBE": 5.1, "optB86b-vdW": 4.6}, "400 °C": {"r²SCAN": 7.7, "PBEsol": 7.8, "RPBE": 8.3, "optB86b-vdW": 8.1}, "800 °C": {"r²SCAN": 9.4, "PBEsol": 9.5, "RPBE": 9.8, "optB86b-vdW": 9.7}}}, "the lowest form, in r²SCAN": {"form": "The guest lies off the sites, 1.71 Å from the nearest.", "guest's nearest atoms' distances, Å": {"Al": [2.19, 2.19, 2.19], "Ti": [2.78, 2.78, 2.78, 2.78, 2.78, 2.78]}, "guest's Bader charge, e": -2.6, "guest's Bader volume, Å³": 22.4, "guest's moment, μB": 0.0, "relaxation volume, Å³": 9.0, "atoms around the guest (x y z from it, Å)": "Al 0.02 -2.19 0.00; Al -1.88 1.11 0.00; Al 1.90 1.10 0.00; Ti -1.48 -0.85 2.20; Ti -1.48 -0.85 -2.20; Ti 1.48 -0.85 2.19; Ti 1.48 -0.85 -2.19; Ti 0.00 1.71 2.19; Ti 0.00 1.71 -2.19; N 0.01 0.01 3.38; N 0.01 0.00 -3.39; Al -3.01 -1.74 0.00; Al 3.03 -1.74 0.00; Al 0.01 3.50 0.00"}, "the highest saddle, in r²SCAN": {"on a hop in which": "the guest moves 2.96 Å", "guest's nearest atoms' distances, Å": {"Al": [2.17, 2.42, 2.43], "Ti": [2.5, 2.5]}, "guest's moment, μB": 0.0, "relaxation volume, Å³": 9.9, "atoms around the guest (x y z from it, Å)": "Al -0.01 -2.17 0.00; Al 1.50 1.90 0.00; Al -1.53 1.89 0.00; Ti -0.01 1.02 2.28; Ti -0.01 1.02 -2.28; Al 2.94 -0.73 0.00; Al -2.98 -0.72 0.00; Ti 1.48 -1.62 2.22; Ti 1.48 -1.62 -2.22; Ti -1.50 -1.62 2.21; Ti -1.50 -1.62 -2.22"}, "path": {"about": "Energies here are r²SCAN's with the quicker settings, over form A, which is the lowest with the final ones. These hops can be repeated without end, and each round advances the guest by 2.98 Å along [1 0 0] on average.", "forms": {"A": {"energy, eV": 0.0, "form": "The guest lies off the sites, 1.71 Å from the nearest."}}, "hops": [{"from": "A", "to": "A", "in which": "the guest moves 2.96 Å", "top, eV": 0.62}]}, "run_times": ["r²SCAN relaxation of the perfect supercell, in our DFT code (128 atoms): 70 s on 16 vCPUs (AMD EPYC).", "r²SCAN single points at the full cutoff, on the fine mesh with a search for lower electronic states, and on the coarse mesh, in our DFT code, 5 runs (128 to 129 atoms): 373 to 464 s each on 32 vCPUs (AMD EPYC).", "single points in PBEsol, RPBE, optB86b-vdW, in our DFT code, 2 runs (128 to 129 atoms): 147 to 864 s each on 8 vCPUs (AMD EPYC).", "relaxations of a reference crystal or molecule in each functional, in our DFT code, 10 runs (1 to 8 atoms): 4 to 39 s each on 8 vCPUs (AMD EPYC).", "a search for forms and paths with the learned potential PET-OMat-S 1.0, which only proposes structures (129 atoms): 878 s on 8 vCPUs (AMD EPYC).", "a stretch of the search for the lowest path, which is many r²SCAN relaxations and elastic bands, in our DFT code (129 atoms): 4,305 s on 16 vCPUs (AMD EPYC).", "single points in HSE06, in our DFT code (129 atoms): 67 s on one H200."]}